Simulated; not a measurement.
{"material": "Fm-3m Li₂O(111) on Pmc2₁ InGaN₂(010) [wurtzite (10-10)]", "family": "junctions of semiconductors and insulators", "design": {"substrate": "InGaN2", "film": "Li2O", "fit": 1}, "method": "One abrupt interface between two stoichiometric slabs in vacuum, at 0 K, with the film strained to the substrate. Indices are on the axes of each space group's standard setting. Each crystal was relaxed beforehand in r²SCAN+rVV10 in VASP. The learned potential PET-MAD ranked its faces and endings, and with D3 chose the arrangement, and but for magnetic metals and some other magnets set the film's thinning and inner displacements and each slab's far face, which DFT holds as they are. r²SCAN+rVV10 in our DFT code (PAW, 480 eV, dipole correction) relaxed up to 6 Å on each side of the interface, and the same atoms of each slab alone, for up to three pairs of endings. The values are those of the pair with the highest work of separation less the cost of its two cuts, which is the potential's less what the bare slabs gain in DFT. Band edges are those of the unstrained bulk crystals in HSE06, plus any spin–orbit shift from r²SCAN in VASP, lined up by the atoms' potentials in each slab's middle, and followed to the interface along any field there.", "check_against_measurements": {"summary": "The valence offsets were compared with published measurements on 103 pairs, whatever face was measured, and the conduction offsets on 40, many of them derived from measured gaps. They were 0.91 and 0.93 eV off (root mean square). Half of the valence offsets were within 0.38 eV, but 19 missed by over 1 eV, and the worst by 3.9 eV. Sorted afterwards, those with a face that is said to be made neutral by a partly filled plane, or with a warning of a field, did no better than predicting no change, and those with a gap of over 6 eV were about 1.2 eV off. The work and the dipole are unchecked. About a fifth of the library was added after this comparison: most of its magnets, ordered alloys and semimetals, every crystal of over 24 atoms, and those with Pr, Nd or a noble gas.", "properties": {"valence offset": {"bar": "missed, with a mean error in a change of 0.92 eV, against a bar of 0.35 and 1.76 for predicting no change", "least_change_taken_as_resolved": "0.95 eV"}, "conduction offset": {"bar": "missed, with a mean error in a change of 0.70 eV, against a bar of 0.35 and 1.42 for predicting no change", "least_change_taken_as_resolved": "0.95 eV"}}}, "known_limit": "Our DFT code often warns that a k-mesh, which is shifted off Γ, lacks the crystal's symmetry. For 107 bulk crystals with that warning, the HSE06 gaps were within 0.1 eV of VASP's. Its effect on the slabs is untested.", "warnings": ["Under this face, InGaN₂'s ordered cell has planes with unlike shares of In and Ga, where a random alloy's are alike. So its bare levels and the values belong to this ordering and ending, and needn't be the alloy's.", "InGaN₂ is a small ordered cell, which stands for a crystal whose mixed atoms are usually disordered. Its gap and band edges may differ from a random one's by a few tenths of an eV.", "Nothing tests how far the two crystals would react in time, or whether this interface could be grown. Other faces, endings or oxygen contents can give very different values."], "substrate": {"formula": "InGaN2", "space_group": "Pmc2_1", "lattice_lengths_A": [3.341, 5.848, 5.45], "face": "(010)", "cells_in_the_ending": 1, "outer_planes_before_relaxing": "GaN, InN at 1.0 Å", "on_the_relaxed_bare_face": "each element's outermost atom lies at a depth of 0.0 Å for N, 0.4 Å for Ga and 0.9 Å for In", "hse06_gap_eV": 1.59, "r2scan_rvv10_gap_without_spin_orbit_coupling_eV": 0.82, "spin_orbit_coupling_included": true, "bare_ionisation_energy_eV": 6.56, "bare_electron_affinity_eV": 4.97}, "film": {"formula": "Li2O", "space_group": "Fm-3m", "lattice_lengths_A": [4.565, 4.565, 4.565], "face": "(111)", "cells_in_the_ending": 1, "outer_planes_before_relaxing": "Li, O at 0.7 Å, Li at 1.3 Å, Li at 2.6 Å", "on_the_relaxed_bare_face": "each element's outermost atom lies at a depth of 0.0 Å for Li and 0.6 Å for O", "note": "The lattice lengths are the unstrained crystal's, and the bare levels the strained film's.", "hse06_gap_eV": 6.67, "r2scan_rvv10_gap_without_spin_orbit_coupling_eV": 5.72, "spin_orbit_coupling_included": false, "bare_ionisation_energy_eV": 4.9, "bare_electron_affinity_eV": -1.77}, "fit": "2 cells of Li₂O(111) on 1 of InGaN₂(010), with [10-1] along [100], in 18.2 Å² and 74 atoms; the film is strained by +3.5% and −2.5% in the plane and −0.1% along its normal", "values": {"valence_offset_eV": -1.45, "conduction_offset_eV": 3.62, "work_of_separation_J_per_m2": 1.59, "shortest_distance_across_A": 1.95, "interface_dipole_eV": -3.11, "alignment": "straddling (type I), with the lower conduction edge in InGaN₂ and the higher valence edge in InGaN₂"}, "standard_errors": {}, "definitions": {"valence_offset_eV": "The film's valence edge less the substrate's.", "conduction_offset_eV": "The film's conduction edge less the substrate's.", "work_of_separation_J_per_m2": "The energy to part the interface into two relaxed slabs, with the film still strained.", "shortest_distance_across_A": "The shortest distance between an atom of the substrate and one of the film.", "interface_dipole_eV": "How far joining raises the film's levels against the substrate's, from where a common vacuum level puts them."}, "search": ["the learned potential PET-MAD, with D3's dispersion, relaxed 32 placings of 2 pairs of endings, and has a work of separation of 1.67 J/m² for this one", "InGaN₂ ends, before relaxing and in one cell of its face, in GaN, InN at 1.0 Å", "Li₂O ends, before relaxing and in one cell of its face, in Li, O at 0.7 Å, Li at 1.3 Å, Li at 2.6 Å", "InGaN₂'s indices are on its ordered cell's axes, and its (010) is the (10-10) face of its parent wurtzite"], "other_endings": ["in the same DFT with InGaN₂ ending in InN, GaN at 1.0 Å, GaN at 2.8 Å, which ranks 0.09 J/m² behind: valence offset −1.77 eV, conduction offset +3.30 eV, dipole −2.70 eV and work of separation 1.45 J/m², with a bare ionisation energy of 5.82 eV for InGaN₂ and Li–N nearest across (its joined cell's furthest atom, of Li, moved 0.47 Å)"], "bonding": "shortest distance across 1.95 Å (O–Ga, the film's atom first); contacts within 1.17 times their covalent radii and 0.7 Å of both atoms' shortest: O–Ga 5.5 per nm² at 1.95 Å, Li–N 16.5 per nm² at 2.04–2.25 Å, Li–Ga 11.0 per nm² at 2.53 Å, Li–In 5.5 per nm² at 2.79 Å", "structure": {"cell_A": [[3.341, 0.0, 0.0], [0.0, 5.45, 0.0], [0.0, 0.0, 53.76]], "symbols": "N Ga N In In N Ga N N Ga N In In N Ga N N Ga N In In N Ga N N Ga N In In N Ga N Li O Li Li O Li Li O Li Li O Li Li O Li Li O Li Li O Li Li O Li Li O Li Li O Li Li O Li Li O Li Li O Li Li O Li", "substrate_atoms": 32, "positions_from_the_learned_potential_A": [[1.67, 3.51, 6.74], [1.67, 5.28, 7.1], [3.34, 0.59, 7.68], [0.0, 2.74, 7.68], [3.34, 5.42, 9.84], [3.34, 3.26, 9.85], [1.67, 2.73, 10.75], [1.67, 0.78, 10.86], [1.67, 3.5, 12.54], [1.67, 5.44, 12.64], [0.0, 0.55, 13.55], [0.0, 2.72, 13.61], [0.0, 5.45, 15.64], [0.0, 3.28, 15.7], [1.67, 2.72, 16.61], [1.67, 0.77, 16.71], [1.67, 3.5, 18.39], [1.67, 5.44, 18.49], [0.0, 0.55, 19.39], [0.0, 2.72, 19.46], [0.0, 5.45, 21.48], [0.0, 3.28, 21.55], [1.67, 2.72, 22.46], [1.67, 0.77, 22.56], [1.67, 3.49, 24.25], [1.67, 5.44, 24.32], [0.0, 0.55, 25.2], [0.0, 2.71, 25.32], [3.34, 0.0, 27.28], [0.0, 3.29, 27.45], [1.67, 2.66, 28.28], [1.67, 0.76, 28.31], [3.34, 3.82, 47.02], [1.67, 2.9, 46.4], [1.67, 4.71, 45.74], [1.67, 2.87, 44.44], [1.68, 4.68, 43.78], [0.0, 3.78, 43.13], [1.67, 4.66, 41.83], [0.0, 3.76, 41.18], [1.67, 2.85, 40.52], [0.0, 3.75, 39.2], [1.67, 2.85, 38.54], [1.67, 4.67, 37.88], [1.67, 2.84, 36.57], [1.67, 4.66, 35.91], [0.0, 3.76, 35.25], [1.68, 4.67, 33.96], [0.0, 3.7, 33.28], [1.68, 2.87, 32.72], [0.0, 3.68, 31.03], [0.0, 0.08, 30.84], [1.67, 4.92, 29.9], [1.67, 1.1, 47.02], [0.0, 0.18, 46.4], [0.0, 1.99, 45.74], [0.0, 0.14, 44.44], [0.01, 1.96, 43.78], [1.67, 1.05, 43.13], [0.0, 1.94, 41.83], [1.67, 1.03, 41.18], [0.0, 0.13, 40.52], [1.67, 1.03, 39.2], [0.0, 0.12, 38.54], [0.0, 1.94, 37.88], [0.0, 0.12, 36.57], [0.0, 1.94, 35.91], [1.67, 1.04, 35.25], [0.0, 1.9, 33.95], [1.68, 1.04, 33.31], [0.0, 0.05, 32.65], [1.67, 1.01, 31.37], [1.67, 2.92, 30.22], [0.01, 1.41, 29.7]], "relaxed_positions_A": [[1.67, 3.51, 6.74], [1.67, 5.28, 7.1], [3.34, 0.59, 7.68], [0.0, 2.74, 7.68], [3.34, 5.42, 9.84], [3.34, 3.26, 9.85], [1.67, 2.73, 10.75], [1.67, 0.78, 10.86], [1.67, 3.5, 12.54], [1.67, 5.44, 12.64], [0.0, 0.55, 13.55], [0.0, 2.72, 13.61], [0.0, 5.45, 15.64], [0.0, 3.28, 15.7], [1.67, 2.72, 16.61], [1.67, 0.77, 16.71], [1.67, 3.5, 18.39], [1.67, 5.44, 18.49], [0.0, 0.55, 19.39], [0.0, 2.72, 19.46], [0.0, 5.45, 21.48], [0.0, 3.28, 21.55], [1.67, 2.72, 22.46], [1.67, 0.77, 22.56], [1.67, 3.49, 24.25], [1.67, 5.44, 24.32], [0.0, 0.55, 25.19], [0.0, 2.71, 25.32], [3.34, -0.01, 27.28], [0.0, 3.28, 27.44], [1.67, 2.66, 28.27], [1.67, 0.75, 28.33], [3.34, 3.83, 47.1], [1.67, 2.91, 46.47], [1.67, 4.72, 45.82], [1.67, 2.88, 44.51], [1.68, 4.69, 43.86], [0.0, 3.78, 43.21], [1.67, 4.67, 41.91], [0.0, 3.77, 41.25], [1.67, 2.86, 40.59], [0.0, 3.76, 39.27], [1.67, 2.86, 38.62], [1.67, 4.68, 37.96], [1.67, 2.85, 36.64], [1.67, 4.67, 35.98], [0.0, 3.77, 35.32], [1.67, 4.68, 34.02], [0.0, 3.71, 33.34], [1.67, 2.89, 32.77], [0.0, 3.67, 31.01], [0.0, 0.08, 30.87], [1.67, 4.92, 29.91], [1.67, 1.11, 47.1], [0.0, 0.18, 46.47], [0.0, 2.0, 45.82], [0.0, 0.15, 44.51], [0.01, 1.97, 43.86], [1.67, 1.06, 43.21], [0.0, 1.95, 41.91], [1.67, 1.04, 41.25], [0.0, 0.14, 40.59], [1.67, 1.04, 39.27], [0.0, 0.13, 38.62], [0.0, 1.95, 37.96], [0.0, 0.13, 36.64], [0.0, 1.95, 35.98], [1.67, 1.04, 35.32], [0.0, 1.9, 34.0], [1.67, 1.05, 33.36], [0.0, 0.04, 32.69], [1.67, 1.01, 31.41], [1.67, 2.92, 30.2], [0.0, 1.39, 29.68]], "largest_force_eV_per_A": 0.071}, "run_times": ["structure search with the learned potential PET-MAD and D3 (74 atoms): 157 s on 16 vCPUs (AMD EPYC).", "r²SCAN+rVV10 potentials and edges of a bulk crystal in our DFT code, 2 runs (3 to 8 atoms): 4 s each on 16 vCPUs (AMD EPYC).", "HSE06 band edges of a bulk crystal in our DFT code, 2 runs (3 to 8 atoms): 4 to 22 s each on 16 vCPUs (AMD EPYC).", "r²SCAN+rVV10 relaxation of a slab in our DFT code, 5 runs (32 to 74 atoms): 22 to 207 s each on 16 vCPUs (AMD EPYC, Intel Xeon).", "r²SCAN+rVV10 single point of a slab in our DFT code, 5 runs (32 to 74 atoms): 9 to 89 s each on 16 vCPUs (AMD EPYC)."]}